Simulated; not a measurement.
{"material": "P6₃mc ZnO(11-20) on R-3c Fe₂O₃(01-12)", "family": "junctions of semiconductors and insulators", "design": {"substrate": "Fe2O3", "film": "ZnO", "fit": 1}, "method": "One abrupt interface between two stoichiometric slabs in vacuum, at 0 K, with the film strained to the substrate. Indices are on the axes of each space group's standard setting. Each crystal was relaxed beforehand in r²SCAN+rVV10 in VASP. The learned potential PET-MAD ranked its faces and endings, and with D3 chose the arrangement, and but for magnetic metals and some other magnets set the film's thinning and inner displacements and each slab's far face, which DFT holds as they are. r²SCAN+rVV10 in our DFT code (PAW, 480 eV, dipole correction) relaxed up to 6 Å on each side of the interface, and the same atoms of each slab alone, for up to three pairs of endings. The values are those of the pair with the highest work of separation less the cost of its two cuts, which is the potential's less what the bare slabs gain in DFT. Band edges are those of the unstrained bulk crystals in HSE06, plus any spin–orbit shift from r²SCAN in VASP, lined up by the atoms' potentials in each slab's middle, and followed to the interface along any field there.", "check_against_measurements": {"summary": "The valence offsets were compared with published measurements on 103 pairs, whatever face was measured, and the conduction offsets on 40, many of them derived from measured gaps. They were 0.91 and 0.93 eV off (root mean square). Half of the valence offsets were within 0.38 eV, but 19 missed by over 1 eV, and the worst by 3.9 eV. Sorted afterwards, those with a face that is said to be made neutral by a partly filled plane, or with a warning of a field, did no better than predicting no change, and those with a gap of over 6 eV were about 1.2 eV off. The work and the dipole are unchecked. About a fifth of the library was added after this comparison: most of its magnets, ordered alloys and semimetals, every crystal of over 24 atoms, and those with Pr, Nd or a noble gas.", "properties": {"valence offset": {"bar": "missed, with a mean error in a change of 0.92 eV, against a bar of 0.35 and 1.76 for predicting no change", "least_change_taken_as_resolved": "0.95 eV"}, "conduction offset": {"bar": "missed, with a mean error in a change of 0.70 eV, against a bar of 0.35 and 1.42 for predicting no change", "least_change_taken_as_resolved": "0.95 eV"}}}, "known_limit": "Our DFT code often warns that a k-mesh, which is shifted off Γ, lacks the crystal's symmetry. For 107 bulk crystals with that warning, the HSE06 gaps were within 0.1 eV of VASP's. Its effect on the slabs is untested.", "warnings": ["HSE06 can miss a magnet's gap by over 1 eV. It makes those of iron(III)'s and chromium(III)'s oxides too wide, and those of manganese(II)'s compounds too narrow.", "Nothing tests how far the two crystals would react in time, or whether this interface could be grown. Other faces, endings or oxygen contents can give very different values."], "substrate": {"formula": "Fe2O3", "space_group": "R-3c", "lattice_lengths_A": [4.993, 4.993, 13.698], "face": "(01-12)", "cells_in_the_ending": 1, "outer_planes_before_relaxing": "O₂, Fe₂ at 0.4 Å, O₂ at 1.1 Å, Fe₂ at 1.9 Å", "on_the_relaxed_bare_face": "each element's outermost atom lies at a depth of 0.0 Å for O and 0.4 Å for Fe", "space_group_note": "The group is that without the spins. The cell was relaxed in a magnetic order of lower symmetry.", "hse06_gap_eV": 3.44, "r2scan_rvv10_gap_without_spin_orbit_coupling_eV": 1.54, "spin_orbit_coupling_included": false, "bare_ionisation_energy_eV": 6.96, "bare_electron_affinity_eV": 3.52}, "film": {"formula": "ZnO", "space_group": "P6_3mc", "lattice_lengths_A": [3.232, 3.232, 5.202], "face": "(11-20)", "cells_in_the_ending": 1, "outer_planes_before_relaxing": "Zn₂O₂, Zn₂O₂ at 1.6 Å", "on_the_relaxed_bare_face": "each element's outermost atom lies at a depth of 0.0 Å for O and 0.2 Å for Zn", "note": "The lattice lengths are the unstrained crystal's, and the bare levels the strained film's.", "hse06_gap_eV": 2.52, "r2scan_rvv10_gap_without_spin_orbit_coupling_eV": 1.19, "spin_orbit_coupling_included": true, "bare_ionisation_energy_eV": 7.1, "bare_electron_affinity_eV": 4.58}, "fit": "1 cell of ZnO(11-20) on 1 of Fe₂O₃(01-12), with [0001] along [2-1-10], in 27.0 Å² and 116 atoms; the film is strained by −3.5% and −4.0% in the plane and +4.6% along its normal", "values": {"valence_offset_eV": -0.44, "conduction_offset_eV": -1.36, "work_of_separation_J_per_m2": 2.3, "shortest_distance_across_A": 1.9, "interface_dipole_eV": -0.3, "alignment": "staggered (type II), with the lower conduction edge in ZnO and the higher valence edge in Fe₂O₃"}, "standard_errors": {}, "definitions": {"valence_offset_eV": "The film's valence edge less the substrate's.", "conduction_offset_eV": "The film's conduction edge less the substrate's.", "work_of_separation_J_per_m2": "The energy to part the interface into two relaxed slabs, with the film still strained.", "shortest_distance_across_A": "The shortest distance between an atom of the substrate and one of the film.", "interface_dipole_eV": "How far joining raises the film's levels against the substrate's, from where a common vacuum level puts them."}, "search": ["the learned potential PET-MAD, with D3's dispersion, relaxed 32 placings, and has a work of separation of 2.66 J/m² for this one", "Fe₂O₃ ends, before relaxing and in one cell of its face, in O₂, Fe₂ at 0.4 Å, O₂ at 1.1 Å, Fe₂ at 1.9 Å", "ZnO ends, before relaxing and in one cell of its face, in Zn₂O₂, Zn₂O₂ at 1.6 Å", "the potential has no spin, and was given Ga in place of Fe"], "other_endings": [], "bonding": "shortest distance across 1.90 Å (Zn–O, the film's atom first); contacts within 1.17 times their covalent radii and 0.7 Å of both atoms' shortest: Zn–O 7.4 per nm² at 1.90–1.95 Å, O–Fe 7.4 per nm² at 1.98 Å", "magnetism": ["bulk Fe₂O₃ is antiferromagnetic, with 3.9 µB on Fe, which came lowest from 10 collinear starts in VASP's r²SCAN before it was relaxed, by 102 meV for each magnetic atom; longer and non-collinear orders weren't tried, and the real crystal's may differ", "in our DFT code's spheres, which differ from VASP's, its magnetic atoms nearest the interface have 3.7 to 3.8 µB on Fe, against 3.5 µB on Fe at the bare face; inside the slab they have 3.7 µB on Fe", "Fe₂O₃'s cells are counted as magnetic ones, and its slab's moments needn't cancel", "with spins started as in the bulk, the joined cell has 0.0 µB, and its parts 0.0"], "moments_of_the_structures_atoms_bohr_magnetons": [0.17, -0.17, 3.57, -3.57, 0.0, -0.0, 3.7, -3.7, 0.07, -0.07, 0.01, -0.01, 3.65, -3.65, 0.0, -0.01, 3.69, -3.69, 0.0, -0.0, 0.0, -0.0, 3.69, -3.69, -0.0, 0.0, 3.69, -3.69, 0.0, -0.0, -0.0, 0.0, 3.69, -3.69, -0.0, -0.0, 3.69, -3.69, 0.0, -0.0, -0.0, -0.0, 3.69, -3.68, 0.0, -0.0, 3.65, -3.67, -0.0, -0.01, 0.01, -0.01, 3.67, -3.68, -0.02, 0.01, 3.76, -3.74, 0.12, -0.11, 0.0, 0.0, 0.0, 0.0, -0.0, -0.0, 0.0, 0.0, -0.0, -0.0, 0.0, 0.0, -0.0, -0.0, -0.0, 0.0, -0.0, -0.0, -0.0, 0.0, -0.0, -0.0, -0.0, 0.0, 0.0, -0.0, -0.0, -0.0, -0.0, -0.0, -0.0, 0.0, 0.0, -0.0, -0.0, -0.0, -0.0, -0.0, -0.0, 0.0, 0.0, -0.0, -0.0, -0.0, -0.0, -0.0, -0.0, 0.0, 0.01, -0.01, -0.0, -0.0, -0.0, 0.0, -0.1, 0.11], "structure": {"cell_A": [[4.993, 0.0, 0.0], [0.0, 5.4, 0.0], [0.0, 0.0, 57.6]], "symbols": "O O Fe Fe O O Fe Fe O O O O Fe Fe O O Fe Fe O O O O Fe Fe O O Fe Fe O O O O Fe Fe O O Fe Fe O O O O Fe Fe O O Fe Fe O O O O Fe Fe O O Fe Fe O O Zn Zn O O Zn Zn O O Zn Zn O O Zn Zn O O Zn Zn O O Zn Zn O O Zn Zn O O Zn Zn O O Zn Zn O O Zn Zn O O Zn Zn O O Zn Zn O O Zn Zn O O Zn Zn O O", "substrate_atoms": 60, "positions_from_the_learned_potential_A": [[0.75, 4.18, 6.88], [1.75, 1.48, 6.88], [2.33, 3.27, 7.31], [0.17, 0.57, 7.3], [4.03, 2.06, 7.85], [3.46, 4.76, 7.85], [4.95, 3.57, 8.66], [2.54, 0.88, 8.66], [1.71, 2.82, 9.1], [0.79, 0.13, 9.1], [3.27, 1.04, 10.44], [4.22, 3.74, 10.44], [0.0, 0.26, 10.81], [2.49, 2.96, 10.82], [1.53, 4.46, 11.54], [0.96, 1.76, 11.54], [2.5, 0.54, 12.31], [0.0, 3.24, 12.31], [4.23, 5.17, 12.66], [3.26, 2.47, 12.66], [0.77, 3.36, 14.07], [1.73, 0.66, 14.07], [2.5, 2.6, 14.42], [4.99, 5.3, 14.42], [4.03, 1.37, 15.2], [3.46, 4.07, 15.2], [0.0, 2.85, 15.97], [2.5, 0.15, 15.97], [1.73, 2.08, 16.32], [0.77, 4.78, 16.32], [3.26, 0.27, 17.73], [4.23, 2.97, 17.73], [4.99, 4.9, 18.08], [2.5, 2.2, 18.08], [1.53, 3.68, 18.85], [0.96, 0.98, 18.85], [2.5, 5.16, 19.62], [0.0, 2.46, 19.62], [4.23, 4.39, 19.97], [3.26, 1.69, 19.97], [0.77, 2.58, 21.38], [1.73, 5.28, 21.38], [2.5, 1.81, 21.73], [4.99, 4.51, 21.73], [4.01, 0.6, 22.47], [3.48, 3.3, 22.48], [4.99, 2.08, 23.22], [2.51, 4.8, 23.23], [1.73, 1.32, 23.57], [0.77, 4.03, 23.58], [3.25, 4.97, 24.97], [4.25, 2.21, 24.96], [0.02, 4.2, 25.31], [2.5, 1.49, 25.33], [1.55, 2.95, 26.13], [0.98, 0.26, 26.17], [2.53, 4.51, 26.86], [4.94, 1.78, 26.82], [4.28, 3.7, 27.0], [3.21, 0.99, 27.2], [2.0, 4.96, 50.48], [4.49, 1.0, 50.48], [0.17, 4.66, 50.72], [2.67, 1.29, 50.72], [2.15, 2.08, 49.03], [4.64, 3.87, 49.03], [0.19, 2.0, 48.98], [2.69, 3.95, 48.98], [2.14, 4.76, 47.29], [4.64, 1.19, 47.29], [0.18, 4.71, 47.31], [2.67, 1.24, 47.32], [2.15, 2.04, 45.62], [4.64, 3.9, 45.62], [0.18, 2.02, 45.62], [2.68, 3.92, 45.62], [2.15, 4.74, 43.93], [4.64, 1.2, 43.93], [0.18, 4.72, 43.93], [2.68, 1.22, 43.93], [2.15, 2.04, 42.24], [4.64, 3.9, 42.24], [0.18, 2.02, 42.24], [2.68, 3.92, 42.24], [2.15, 4.74, 40.55], [4.64, 1.2, 40.55], [0.18, 4.72, 40.55], [2.68, 1.22, 40.55], [2.15, 2.04, 38.86], [4.64, 3.9, 38.86], [0.18, 2.02, 38.86], [2.68, 3.92, 38.86], [2.15, 4.74, 37.17], [4.64, 1.2, 37.17], [0.18, 4.72, 37.17], [2.68, 1.22, 37.17], [2.15, 2.04, 35.48], [4.64, 3.9, 35.48], [0.18, 2.02, 35.48], [2.68, 3.92, 35.48], [2.15, 4.76, 33.8], [4.65, 1.21, 33.79], [0.18, 4.73, 33.8], [2.68, 1.24, 33.79], [2.16, 2.05, 32.09], [4.63, 3.88, 32.14], [0.2, 2.01, 32.09], [2.67, 3.94, 32.11], [2.14, 4.79, 30.44], [4.69, 1.2, 30.38], [0.15, 4.7, 30.46], [2.73, 1.25, 30.42], [2.31, 1.98, 28.64], [4.65, 3.85, 28.85], [0.35, 1.93, 28.71], [2.47, 3.97, 28.74]], "relaxed_positions_A": [[0.75, 4.18, 6.88], [1.75, 1.48, 6.88], [2.33, 3.27, 7.31], [0.17, 0.57, 7.3], [4.03, 2.06, 7.85], [3.46, 4.76, 7.85], [4.95, 3.57, 8.66], [2.54, 0.88, 8.66], [1.71, 2.82, 9.1], [0.79, 0.13, 9.1], [3.27, 1.04, 10.44], [4.22, 3.74, 10.44], [0.0, 0.26, 10.81], [2.49, 2.96, 10.82], [1.53, 4.46, 11.54], [0.96, 1.76, 11.54], [2.5, 0.54, 12.31], [0.0, 3.24, 12.31], [4.23, 5.17, 12.66], [3.26, 2.47, 12.66], [0.77, 3.36, 14.07], [1.73, 0.66, 14.07], [2.5, 2.6, 14.42], [4.99, 5.3, 14.42], [4.03, 1.37, 15.2], [3.46, 4.07, 15.2], [0.0, 2.85, 15.97], [2.5, 0.15, 15.97], [1.73, 2.08, 16.32], [0.77, 4.78, 16.32], [3.26, 0.27, 17.73], [4.23, 2.97, 17.73], [4.99, 4.9, 18.08], [2.5, 2.2, 18.08], [1.53, 3.68, 18.85], [0.96, 0.98, 18.85], [2.5, 5.16, 19.62], [0.0, 2.46, 19.62], [4.23, 4.39, 19.97], [3.26, 1.69, 19.97], [0.77, 2.58, 21.38], [1.73, 5.28, 21.38], [2.5, 1.81, 21.73], [4.99, 4.51, 21.73], [4.03, 0.59, 22.49], [3.46, 3.29, 22.5], [4.98, 2.07, 23.25], [2.51, 4.78, 23.26], [1.72, 1.32, 23.61], [0.78, 4.01, 23.61], [3.27, 4.95, 25.0], [4.22, 2.19, 24.99], [0.02, 4.2, 25.34], [2.47, 1.49, 25.36], [1.57, 2.96, 26.18], [0.96, 0.26, 26.21], [2.53, 4.49, 26.93], [4.92, 1.75, 26.88], [4.29, 3.66, 27.06], [3.2, 0.96, 27.3], [2.0, 4.96, 50.54], [4.49, 1.0, 50.54], [0.17, 4.67, 50.78], [2.67, 1.3, 50.78], [2.15, 2.08, 49.09], [4.65, 3.88, 49.09], [0.19, 2.0, 49.04], [2.69, 3.95, 49.04], [2.14, 4.76, 47.35], [4.64, 1.19, 47.35], [0.18, 4.71, 47.37], [2.67, 1.25, 47.38], [2.15, 2.04, 45.68], [4.64, 3.91, 45.68], [0.18, 2.02, 45.68], [2.68, 3.93, 45.68], [2.15, 4.74, 43.99], [4.64, 1.21, 43.99], [0.18, 4.72, 43.99], [2.68, 1.23, 43.99], [2.15, 2.04, 42.3], [4.64, 3.91, 42.3], [0.18, 2.02, 42.3], [2.68, 3.93, 42.3], [2.15, 4.74, 40.61], [4.64, 1.21, 40.61], [0.18, 4.72, 40.61], [2.68, 1.23, 40.61], [2.15, 2.04, 38.92], [4.64, 3.91, 38.92], [0.18, 2.02, 38.92], [2.68, 3.93, 38.92], [2.15, 4.74, 37.23], [4.64, 1.21, 37.23], [0.18, 4.72, 37.23], [2.68, 1.23, 37.23], [2.15, 2.04, 35.54], [4.64, 3.91, 35.54], [0.18, 2.02, 35.54], [2.68, 3.93, 35.54], [2.15, 4.76, 33.86], [4.65, 1.21, 33.85], [0.19, 4.73, 33.86], [2.68, 1.24, 33.85], [2.16, 2.05, 32.15], [4.63, 3.88, 32.2], [0.2, 2.01, 32.16], [2.67, 3.93, 32.18], [2.14, 4.76, 30.5], [4.68, 1.19, 30.46], [0.16, 4.69, 30.51], [2.73, 1.22, 30.49], [2.29, 1.95, 28.71], [4.64, 3.83, 28.92], [0.34, 1.92, 28.81], [2.51, 3.91, 28.83]], "largest_force_eV_per_A": 0.036}, "run_times": ["structure search with the learned potential PET-MAD and D3 (116 atoms): 168 s on 16 vCPUs (Intel Xeon).", "r²SCAN+rVV10 potentials and edges of a bulk crystal in our DFT code, 2 runs (4 to 10 atoms): 4 to 8 s each on 16 vCPUs (AMD EPYC).", "HSE06 band edges of a bulk crystal in our DFT code, 2 runs (4 to 10 atoms): 13 to 16 s each on 16 vCPUs (AMD EPYC, Intel Xeon).", "r²SCAN+rVV10 relaxation of a slab in our DFT code, 3 runs (56 to 116 atoms): 70 to 1,836 s each on 16 vCPUs (AMD EPYC, Intel Xeon).", "r²SCAN+rVV10 single point of a slab in our DFT code, 3 runs (56 to 116 atoms): 27 to 267 s each on 16 vCPUs (AMD EPYC, Intel Xeon)."]}